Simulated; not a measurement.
{"series": "Single impacts of Ar at 25 eV on bare monoclinic HfO₂(-111), along the normal", "what_changes": "the aim", "about": "These values are gathered from the members' own records, and the series may have further members that aren't given here. A pair of members is compared in the methods that have both. The methods disagree on it if two put it in opposite orders, each by more than any stated margin, and it's otherwise too close to tell if one is within that margin. Signs are counted likewise. A percentage is null where the mean size is within the margin. Agreement between methods doesn't show that they're right.", "quantities": [{"quantity": "the share of its energy that the projectile takes away, in %", "methods_and_checks": ["Each value is from one trajectory of a neutral atom into a slab at rest, by Born–Oppenheimer dynamics in VASP in the functional that is named. It hasn't been checked against measurements. The periodic cells are small, which can change what leaves and the damage. Such cells were tested against much larger ones with Ar, on a learned potential. Where either cell lost an atom off its top, both lost as many in about 70%. The counts of broken bonds differed by 28% of their mean. Bonds are judged by distance."], "members": [{"member": "a point 0.1 Å from the highest Hf atom", "note": "In r²SCAN: The Ar is reflected, and keeps 11.40 eV (45.6% of its energy). Nothing else leaves within 543 fs. No bond is left broken or new. Its own record lists a doubt.", "r²SCAN": 45.6, "PBEsol": 45.1, "RPBE": 46.4}, {"member": "a point 0.1 Å from the highest atom, which is O", "note": "In r²SCAN: The Ar is reflected, and keeps 0.46 eV (1.9% of its energy). Nothing else leaves within 311 fs. Once relaxed, atoms of the slab that have moved by over 1 Å: 3 O (the deepest began 4.6 Å beneath the host's top), of which 1 took a like atom's place. The furthest move is 2.36 Å. Bonds between its remaining atoms that are broken: 2 Hf–O. New ones: 4 Hf–O (2.15 to 2.34 Å).", "r²SCAN": 1.9}, {"member": "a point 0.1 Å from the middle of the widest gap between the top atoms", "note": "In r²SCAN: The Ar is reflected, and keeps 7.58 eV (30.3% of its energy). Nothing else leaves within 181 fs. No bond is left broken or new.", "r²SCAN": 30.3}, {"member": "point 1 of an evenly scattered sequence", "note": "In r²SCAN: The Ar is reflected, and keeps 3.43 eV (13.7% of its energy). Nothing else leaves within 272 fs. Once relaxed, atoms of the slab that have moved by over 1 Å: 2 O (the deepest began 1.2 Å beneath the host's top). The furthest move is 1.46 Å. Bonds between its remaining atoms that are broken: 2 Hf–O. New ones: 1 Hf–O (2.41 Å).", "r²SCAN": 13.7}, {"member": "point 2 of an evenly scattered sequence", "note": "In r²SCAN: The Ar is reflected, and keeps 1.84 eV (7.4% of its energy). Nothing else leaves within 229 fs. No bond is left broken or new.", "r²SCAN": 7.4}]}, {"quantity": "the projectile's greatest depth beneath the host's highest atom, in Å", "methods_and_checks": ["Each value is from one trajectory of a neutral atom into a slab at rest, by Born–Oppenheimer dynamics in VASP in the functional that is named. It hasn't been checked against measurements."], "members": [{"member": "a point 0.1 Å from the highest Hf atom", "note": "Its own record lists a doubt.", "r²SCAN": -0.6, "PBEsol": -0.6, "RPBE": -0.59}, {"member": "a point 0.1 Å from the highest atom, which is O", "r²SCAN": -0.59}, {"member": "a point 0.1 Å from the middle of the widest gap between the top atoms", "r²SCAN": 0.98}, {"member": "point 1 of an evenly scattered sequence", "r²SCAN": 0.56}, {"member": "point 2 of an evenly scattered sequence", "r²SCAN": 0.43}]}, {"quantity": "the greatest kinetic energy of any of the slab's atoms, in eV", "methods_and_checks": ["Each value is from one trajectory of a neutral atom into a slab at rest, by Born–Oppenheimer dynamics in VASP in the functional that is named. It hasn't been checked against measurements."], "members": [{"member": "a point 0.1 Å from the highest Hf atom", "note": "Its own record lists a doubt.", "r²SCAN": 11.03, "PBEsol": 11.22, "RPBE": 10.78}, {"member": "a point 0.1 Å from the highest atom, which is O", "r²SCAN": 7.93}, {"member": "a point 0.1 Å from the middle of the widest gap between the top atoms", "r²SCAN": 3.85}, {"member": "point 1 of an evenly scattered sequence", "r²SCAN": 7.31}, {"member": "point 2 of an evenly scattered sequence", "r²SCAN": 7.48}]}, {"quantity": "the potential energy at the step with the greatest force on the projectile, in eV", "methods_and_checks": ["Single points in VASP on structures from one r²SCAN trajectory for each member, counted from the slab at rest and the projectile far away. All the methods share those structures, and what an impact leaves is partly chance, so their agreement doesn't make a jump between members a trend. No such energy has been checked against a measurement."], "members": [{"member": "a point 0.1 Å from the highest Hf atom", "note": "Its own record lists a doubt.", "r²SCAN": 20.63, "r²SCAN+rVV10": 20.46, "PBEsol": 19.88, "RPBE": 21.46}, {"member": "a point 0.1 Å from the highest atom, which is O", "r²SCAN": 10.02, "r²SCAN+rVV10": 9.88, "PBEsol": 9.41, "RPBE": 10.36}, {"member": "a point 0.1 Å from the middle of the widest gap between the top atoms", "r²SCAN": 13.88, "r²SCAN+rVV10": 13.62, "PBEsol": 12.93, "RPBE": 14.83}, {"member": "point 1 of an evenly scattered sequence", "r²SCAN": 13.07, "r²SCAN+rVV10": 12.83, "PBEsol": 12.22, "RPBE": 13.9}, {"member": "point 2 of an evenly scattered sequence", "r²SCAN": 14.16, "r²SCAN+rVV10": 13.9, "PBEsol": 13.29, "RPBE": 14.91, "HSE06": 14.33}], "agreement": {"margin": 0.2, "all methods": {"on_each_member's_sign": {"agree": 5, "disagree": 0}, "on_each_pair's_order": {"agree": 9, "disagree": 0, "too_close_to_tell": 1}}, "r²SCAN+rVV10 against r²SCAN": {"on_each_member's_sign": {"agree": 5, "disagree": 0}, "on_each_pair's_order": {"agree": 10, "disagree": 0}, "mean_difference": -0.214, "mean_absolute_difference_as_percent_of_the_mean_size": 1.5, "mean_absolute_difference_in_changes_between_members_as_percent_of_their_mean_size": 1.5}, "PBEsol against r²SCAN": {"on_each_member's_sign": {"agree": 5, "disagree": 0}, "on_each_pair's_order": {"agree": 10, "disagree": 0}, "mean_difference": -0.806, "mean_absolute_difference_as_percent_of_the_mean_size": 5.6, "mean_absolute_difference_in_changes_between_members_as_percent_of_their_mean_size": 3.6}, "RPBE against r²SCAN": {"on_each_member's_sign": {"agree": 5, "disagree": 0}, "on_each_pair's_order": {"agree": 9, "disagree": 0, "too_close_to_tell": 1}, "mean_difference": 0.74, "mean_absolute_difference_as_percent_of_the_mean_size": 5.2, "mean_absolute_difference_in_changes_between_members_as_percent_of_their_mean_size": 5.8}}}, {"quantity": "the lasting energy of the relaxed slab and of all that left it, in eV", "methods_and_checks": ["Single points in VASP on structures from one r²SCAN trajectory for each member, counted from the slab at rest and the projectile far away. All the methods share those structures, and what an impact leaves is partly chance, so their agreement doesn't make a jump between members a trend. No such energy has been checked against a measurement. The periodic cells are small, which can change what leaves and the damage. Such cells were tested against much larger ones with Ar, on a learned potential. Where either cell lost an atom off its top, both lost as many in about 70%. The counts of broken bonds differed by 28% of their mean. Bonds are judged by distance."], "members": [{"member": "a point 0.1 Å from the highest Hf atom", "note": "No bond is left broken or new. Its own record lists a doubt."}, {"member": "a point 0.1 Å from the highest atom, which is O", "r²SCAN": 1.97, "r²SCAN+rVV10": 1.79, "PBEsol": 1.74, "RPBE": 2.46}, {"member": "a point 0.1 Å from the middle of the widest gap between the top atoms", "note": "No bond is left broken or new."}, {"member": "point 1 of an evenly scattered sequence", "r²SCAN": 1.04, "r²SCAN+rVV10": 0.96, "PBEsol": 0.95, "RPBE": 1.14}, {"member": "point 2 of an evenly scattered sequence", "note": "No bond is left broken or new."}], "agreement": {"margin": 0.3, "all methods": {"on_each_member's_sign": {"agree": 2, "disagree": 0}, "on_each_pair's_order": {"agree": 1, "disagree": 0}}, "r²SCAN+rVV10 against r²SCAN": {"on_each_member's_sign": {"agree": 2, "disagree": 0}, "on_each_pair's_order": {"agree": 1, "disagree": 0}, "mean_difference": -0.13, "mean_absolute_difference_as_percent_of_the_mean_size": 8.6, "mean_absolute_difference_in_changes_between_members_as_percent_of_their_mean_size": 10.8}, "PBEsol against r²SCAN": {"on_each_member's_sign": {"agree": 2, "disagree": 0}, "on_each_pair's_order": {"agree": 1, "disagree": 0}, "mean_difference": -0.16, "mean_absolute_difference_as_percent_of_the_mean_size": 10.6, "mean_absolute_difference_in_changes_between_members_as_percent_of_their_mean_size": 15.1}, "RPBE against r²SCAN": {"on_each_member's_sign": {"agree": 2, "disagree": 0}, "on_each_pair's_order": {"agree": 1, "disagree": 0}, "mean_difference": 0.295, "mean_absolute_difference_as_percent_of_the_mean_size": 19.6, "mean_absolute_difference_in_changes_between_members_as_percent_of_their_mean_size": 41.9}}}]}